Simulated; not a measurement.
{"formula": "FrLa2AgS4", "space_group": "Cmcm", "property": "Bader charges", "method": {"name": "r²SCAN+rVV10, with Bader's analysis of the density", "program": "our DFT code", "known_error": "In our tests on over 100 crystals, our DFT code's and VASP's mean charges of an element differed by 0.01 e in the median, and by about 0.3 e at most, in perchlorates, where our DFT code's match a calculation with all the electrons."}, "notes": ["Sites are numbered by element in the order of the structure's list, and are given only where an element's atoms differ by 0.05 e or more.", "A Bader charge is not an oxidation state: in a salt it's usually smaller, and in an alloy it also counts how the atoms share the space.", "Our own script averages the atoms' charges, and gives any maximum of the density on a bond between two like atoms of a non-metal or metalloid to those atoms.", "The values leave out spin–orbit coupling.", "The remaining notes are on the crystal's structure and ground state.", "Nearly all the compounds of Fr from which the hull is built are copies of like elements' compounds, so a missing competing phase is likelier than usual.", "r²SCAN+rVV10 puts Cu's and Ag's filled d levels too high, so such a compound's gap is typically 0.6 to 1.1 eV too narrow, and can close."], "structure": {"cell": {"a": 4.282, "b": 14.565, "c": 14.63}, "sites": [["Fr", "4c", 0, 0.1101, 0.25], ["Ag", "4c", 0, 0.8333, 0.25], ["La", "8f", 0, 0.3674, 0.0617], ["S", "4a", 0, 0, 0], ["S", "4c", 0, 0.4258, 0.25], ["S", "8f", 0, 0.2573, 0.6016]], "relaxed_in": "r²SCAN+rVV10", "starting_structure": "a guess, made by putting other elements into another crystal's structure, with its cell estimated from like compounds, by learned potentials and a fit to DFT's volumes"}, "values": {"mean_charges_e": {"Fr": 0.8, "Ag": 0.29, "La": 1.92, "S": -1.23}, "charges_of_unlike_sites_e": {"S1": -1.37, "S2": -1.12, "S3": -1.22}, "mean_basin_volumes_Å3": {"Fr": 38.9, "Ag": 20.2, "La": 21.7, "S": 31.4}}, "ground_state": {"method": "r²SCAN+rVV10", "program": "our DFT code", "energy_above_hull_meV_per_atom": 0, "magnetic_order": "none"}, "run_times": {"this_property": ["Our DFT code, r²SCAN+rVV10 single point with Bader charges (16 atoms, 80 k-points): 1.9 min on 4 vCPUs (Intel Xeon)."]}}